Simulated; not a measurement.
{"series": "Hf at the grain boundaries of Rh (fcc)", "what_changes": "the boundary", "about": "These values are gathered from the members' own records, and the series may have further members that aren't given here. A pair of members is compared in the methods that have both. The methods disagree on it if two put it in opposite orders, each by more than any stated margin, and it's otherwise too close to tell if one is within that margin. Signs are counted likewise. A percentage is null where the mean size is within the margin. Agreement between methods doesn't show that they're right.", "quantities": [{"quantity": "segregation energy, in eV: the guest's lowest form at the boundary less its lowest in the bulk, so negative where it's bound", "methods_and_checks": ["r²SCAN relaxations, from a learned potential's search, with the other methods as single points on those structures, scaled to their own lattices. They're at 0 K, with one guest in a small periodic cell. In our tests on 14 cases in metals, twice the area moved the lowest segregation energy by 0.04 eV on average (6% of the mean size, and at most 0.20 eV), and the change in the work of separation by 0.05 eV on average (5% of the mean size, and at most 0.39 eV). Harder searches on other potentials found a form over 0.05 eV lower, in the bulk or at the boundary, in none of 40 random cases, and on the faces in 1 of 40. This sort missed its lab check, of segregation energies in metals. Differences between guests' enthalpies in one metal were off by 0.43 eV, or 139% of their measured size. The median of three of our higher-energy boundaries stood for a polycrystal. Ours is the lowest site's energy at 0 K, while a measurement is made hot, and averages over many sites."], "members": [{"member": "Σ3 (112)[1-10] symmetric tilt boundary", "r²SCAN": -0.21, "PBEsol": -0.3, "RPBE": -0.23}, {"member": "Σ5 (001) twist boundary", "r²SCAN": -0.43, "PBEsol": -0.53, "RPBE": -0.44}, {"member": "Σ5 (210)[001] symmetric tilt boundary", "r²SCAN": -0.46, "PBEsol": -0.56, "RPBE": -0.45}], "agreement": {"margin": 0.05, "all methods": {"on_each_member's_sign": {"agree": 3, "disagree": 0}, "on_each_pair's_order": {"agree": 2, "disagree": 0, "too_close_to_tell": 1}}, "PBEsol against r²SCAN": {"on_each_member's_sign": {"agree": 3, "disagree": 0}, "on_each_pair's_order": {"agree": 2, "disagree": 0, "too_close_to_tell": 1}, "mean_difference": -0.0967, "mean_absolute_difference_as_percent_of_the_mean_size": 26.4, "mean_absolute_difference_in_changes_between_members_as_percent_of_their_mean_size": 4.0}, "RPBE against r²SCAN": {"on_each_member's_sign": {"agree": 3, "disagree": 0}, "on_each_pair's_order": {"agree": 2, "disagree": 0, "too_close_to_tell": 1}, "mean_difference": -0.00667, "mean_absolute_difference_as_percent_of_the_mean_size": 3.6, "mean_absolute_difference_in_changes_between_members_as_percent_of_their_mean_size": 12.0}}}, {"quantity": "change in the ideal work of separation, in eV for each guest, when the boundary is parted into two free faces, with the guest in its lowest form on or just under either face", "methods_and_checks": ["r²SCAN relaxations, from a learned potential's search, with the other methods as single points on those structures, scaled to their own lattices. They're at 0 K, with one guest in a small periodic cell. In our tests on 14 cases in metals, twice the area moved the lowest segregation energy by 0.04 eV on average (6% of the mean size, and at most 0.20 eV), and the change in the work of separation by 0.05 eV on average (5% of the mean size, and at most 0.39 eV). Harder searches on other potentials found a form over 0.05 eV lower, in the bulk or at the boundary, in none of 40 random cases, and on the faces in 1 of 40. This sort passed its lab check, of the sign of a guest's effect on cohesion in metals. Most of those measurements are loose, and the size of the change is unchecked."], "members": [{"member": "Σ3 (112)[1-10] symmetric tilt boundary", "r²SCAN": -0.1, "PBEsol": -0.13, "RPBE": 0.02}, {"member": "Σ5 (001) twist boundary", "r²SCAN": 0.06, "PBEsol": 0.2, "RPBE": 0.11}, {"member": "Σ5 (210)[001] symmetric tilt boundary", "note": "In r²SCAN, on the faces, the cell without the guest is magnetic, which may be an artefact.", "r²SCAN": 0.13, "PBEsol": 0.24, "RPBE": 0.16}], "agreement": {"margin": 0.05, "all methods": {"on_each_member's_sign": {"agree": 2, "disagree": 0, "too_close_to_tell": 1}, "on_each_pair's_order": {"agree": 2, "disagree": 0, "too_close_to_tell": 1}}, "PBEsol against r²SCAN": {"on_each_member's_sign": {"agree": 3, "disagree": 0}, "on_each_pair's_order": {"agree": 2, "disagree": 0, "too_close_to_tell": 1}, "mean_difference": 0.0733, "mean_absolute_difference_as_percent_of_the_mean_size": 96.6, "mean_absolute_difference_in_changes_between_members_as_percent_of_their_mean_size": 73.9}, "RPBE against r²SCAN": {"on_each_member's_sign": {"agree": 2, "disagree": 0, "too_close_to_tell": 1}, "on_each_pair's_order": {"agree": 2, "disagree": 0, "too_close_to_tell": 1}, "mean_difference": 0.0667, "mean_absolute_difference_as_percent_of_the_mean_size": 69.0, "mean_absolute_difference_in_changes_between_members_as_percent_of_their_mean_size": 39.1}}}]}